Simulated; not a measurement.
{"formula": "Fr2LiMnH6", "space_group": "P-3m1", "property": "Bader charges", "method": {"name": "r²SCAN, with Bader's analysis of the density", "program": "our DFT code", "known_error": "In our tests on over 100 crystals, our DFT code's and VASP's mean charges of an element differed by 0.01 e in the median, and by about 0.3 e at most, in perchlorates, where our DFT code's match a calculation with all the electrons."}, "notes": ["A Bader charge is not an oxidation state: in a salt it's usually smaller, and in an alloy it also counts how the atoms share the space.", "Our own script averages the atoms' charges, and gives any maximum of the density on a bond between two like atoms of a non-metal or metalloid to those atoms.", "The values leave out spin–orbit coupling.", "The remaining notes are on the crystal's structure and ground state.", "Nearly all the compounds of Fr from which the hull is built are copies of like elements' compounds, so a missing competing phase is likelier than usual.", "r²SCAN can choose the wrong magnetic order, or give one to a crystal that really has none."], "caution": "The crystal's structure or ground state is in some doubt; see the notes after the results.", "structure": {"cell": {"a": 6.339, "c": 4.928}, "sites": [["Fr", "2d", "1/3", "2/3", 0.2356], ["Li", "1a", 0, 0, 0], ["Mn", "1b", 0, 0, 0.5], ["H", "6i", 0.1223, 0.8777, 0.7019]], "relaxed_in": "r²SCAN", "starting_structure": "a guess, made by putting other elements into another crystal's structure, with its cell estimated from like compounds, by learned potentials and a fit to DFT's volumes"}, "values": {"mean_charges_e": {"Fr": 0.81, "Li": 0.87, "Mn": 0.92, "H": -0.57}, "mean_basin_volumes_Å3": {"Fr": 42.7, "Li": 3.5, "Mn": 11.4, "H": 11.9}}, "ground_state": {"method": "r²SCAN", "program": "our DFT code", "energy_above_hull_meV_per_atom": 0, "magnetic_order": "antiferromagnetic", "kind_of_order_is_decided_in_this_method": false}, "notes_on_the_results": {"notes": ["The remaining notes are on the crystal's structure and ground state.", "The magnetic order is undecided, since the lowest states are too close to rank with confidence.", "The gap depends on the order: in r²SCAN and on the same k-points, another state, with a net moment of 2.0 μB per formula unit, has a gap that is 0.06 eV narrower.", "A non-collinear magnetic order, of which none was calculated, is likely to be lower.", "Without a U, the gap in r²SCAN of a compound with moments on an open d shell can be several times too narrow."]}, "run_times": {"this_property": ["Our DFT code, r²SCAN single point with Bader charges (20 atoms, 126 k-points, spin-polarised): 14 s on 16 vCPUs (AMD EPYC)."]}}